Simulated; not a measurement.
{"series": "Adsorption of the compounds M(NMe2)4 on β-Si₃N₄(0001) with 6.0 OH and 6.0 NH per nm²", "what_changes": "the central atom M", "about": "These values are gathered from the members' own records, and the series may have further members that aren't given here. A pair of members is compared in the methods that have both. The methods disagree on it if two put it in opposite orders, each by more than any stated margin, and it's otherwise too close to tell if one is within that margin. Signs are counted likewise. A percentage is null where the mean size is within the margin. Agreement between methods doesn't show that they're right.", "quantities": [{"quantity": "adsorption energy, in eV", "methods_and_checks": ["Plane-wave PAW DFT, with one adsorbate in a periodic slab's cell. A learned potential proposed the poses, r²SCAN+rVV10 relaxed the best, and the other functionals took its lowest structure, which they relaxed again on metals and left as it was elsewhere, so another form may be lower in them. Each value is for the lowest structure found in which the adsorbate stays whole, counted from the clean slab and the free adsorbate, and is negative for binding. A member that reacted in every start, or in effect in its lowest structure, is missing. Reactions weren't searched for and no barrier was calculated, so a member with no remark on a lower product may be only metastable too. Members can also differ in their cell, as each one's coverage shows, and unlike surfaces in their slab's thickness and in how fully they're ended."], "members": [{"member": "Ti(NMe2)4", "note": "0.7 per nm²; hydrogen-bonded; counted from a metastable form of the clean slab; the search also met a lower product of a reaction, at -1.60 eV in r²SCAN+rVV10; its class is unchecked against measurements", "r²SCAN+rVV10": -0.96, "rev-vdW-DF2": -0.83, "RPBE-D3": -0.87, "HSE06-D3": -0.99, "ωB97M-V": -0.95}, {"member": "Zr(NMe2)4", "note": "0.7 per nm²; hydrogen-bonded; counted from a metastable form of the clean slab; the search also met a lower product of a reaction, at -2.15 eV in r²SCAN+rVV10; its class is unchecked against measurements", "r²SCAN+rVV10": -1.08, "rev-vdW-DF2": -0.91, "RPBE-D3": -0.95, "HSE06-D3": -1.09, "ωB97M-V": -1.08}, {"member": "Sn(NMe2)4", "note": "0.7 per nm²; hydrogen-bonded; counted from a metastable form of the clean slab; its class is unchecked against measurements", "r²SCAN+rVV10": -1.28, "rev-vdW-DF2": -1.18, "RPBE-D3": -1.17, "HSE06-D3": -1.32, "ωB97M-V": -1.24}, {"member": "Hf(NMe2)4", "note": "0.7 per nm²; hydrogen-bonded; counted from a metastable form of the clean slab; the search also met a lower product of a reaction, at -2.04 eV in r²SCAN+rVV10; its class is unchecked against measurements", "r²SCAN+rVV10": -1.04, "rev-vdW-DF2": -0.86, "RPBE-D3": -0.89, "HSE06-D3": -1.03, "ωB97M-V": -1.05}], "agreement": {"margin": 0.05, "all methods": {"on_each_member's_sign": {"agree": 4, "disagree": 0}, "on_each_pair's_order": {"agree": 4, "disagree": 0, "too_close_to_tell": 2}}, "rev-vdW-DF2 against r²SCAN+rVV10": {"on_each_member's_sign": {"agree": 4, "disagree": 0}, "on_each_pair's_order": {"agree": 4, "disagree": 0, "too_close_to_tell": 2}, "mean_difference": 0.145, "mean_absolute_difference_as_percent_of_the_mean_size": 13.3, "mean_absolute_difference_in_changes_between_members_as_percent_of_their_mean_size": 28.0}, "RPBE-D3 against r²SCAN+rVV10": {"on_each_member's_sign": {"agree": 4, "disagree": 0}, "on_each_pair's_order": {"agree": 4, "disagree": 0, "too_close_to_tell": 2}, "mean_difference": 0.12, "mean_absolute_difference_as_percent_of_the_mean_size": 11.0, "mean_absolute_difference_in_changes_between_members_as_percent_of_their_mean_size": 20.0}, "HSE06-D3 against r²SCAN+rVV10": {"on_each_member's_sign": {"agree": 4, "disagree": 0}, "on_each_pair's_order": {"agree": 4, "disagree": 0, "too_close_to_tell": 2}, "mean_difference": -0.0175, "mean_absolute_difference_as_percent_of_the_mean_size": 2.1, "mean_absolute_difference_in_changes_between_members_as_percent_of_their_mean_size": 17.0}, "ωB97M-V against r²SCAN+rVV10": {"on_each_member's_sign": {"agree": 4, "disagree": 0}, "on_each_pair's_order": {"agree": 5, "disagree": 0, "too_close_to_tell": 1}, "mean_difference": 0.01, "mean_absolute_difference_as_percent_of_the_mean_size": 1.4, "mean_absolute_difference_in_changes_between_members_as_percent_of_their_mean_size": 16.0}}}]}